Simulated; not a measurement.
{"formula": "MgRhAl5", "space_group": "P4/mmm", "property": "Bader charges", "method": {"name": "r²SCAN, with Bader's analysis of the density", "program": "our DFT code", "known_error": "In our tests on over 100 crystals, our DFT code's and VASP's mean charges of an element differed by 0.01 e in the median, and by about 0.3 e at most, in perchlorates, where our DFT code's match a calculation with all the electrons."}, "notes": ["Sites are numbered by element in the order of the structure's list, and are given only where an element's atoms differ by 0.05 e or more.", "A Bader charge is not an oxidation state: in a salt it's usually smaller, and in an alloy it also counts how the atoms share the space.", "Our own script averages the atoms' charges, and gives any maximum of the density on a bond between two like atoms of a non-metal or metalloid to those atoms.", "Electrons between the atoms, as in an electride, count as an atom's unless the density has a maximum there."], "structure": {"cell": {"a": 4.236, "c": 6.563}, "sites": [["Mg", "1a", 0, 0, 0], ["Rh", "1b", 0, 0, 0.5], ["Al", "1c", 0.5, 0.5, 0], ["Al", "4i", 0, 0.5, 0.2936]], "relaxed_in": "r²SCAN", "starting_structure": "a guess, made by putting other elements into a known structure and scaling its cell"}, "values": {"mean_charges_e": {"Mg": 1.6, "Rh": -4.38, "Al": 0.56}, "charges_of_unlike_sites_e": {"Al1": -0.99, "Al2": 0.94}, "mean_basin_volumes_Å3": {"Mg": 5.7, "Rh": 36.5, "Al": 15.1}}, "ground_state": {"method": "r²SCAN", "program": "our DFT code", "energy_above_hull_meV_per_atom": 45, "magnetic_order": "none"}, "run_times": {"this_property": ["Our DFT code, r²SCAN single point with Bader charges (7 atoms, 720 k-points): 10 s on 4 vCPUs (AMD EPYC)."]}}